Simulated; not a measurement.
{"film": "amorphous InGaZnO₄", "defect": "one added F", "series": "Added F atoms in amorphous InGaZnO₄, from site to site", "method": "Plane-wave PAW DFT in our DFT code, at the one k-point (¼, ¼, ¼) and at the film's own fixed lattice. r²SCAN found the structures, with the middle of a smooth cutoff at 330 eV in the searches and then at 540 eV. HSE06, DD-PBE0 and HISS are single points at those structures, at 510 eV. DD-PBE0 has 1/ε∞ = 0.276 of exact exchange, by the film's calculated ε∞, and HISS is a double range-separated hybrid. An even number of electrons was relaxed without spin, and then tested for a lower magnetic state in r²SCAN, but not in the hybrids. \"HSE06, relaxed\" is no single point, but has each structure converged again in HSE06. At each charge DFT relaxed starting structures about the site. Where a first round of those gave a form of the wanted sort, with an even number of electrons, a learned potential proposed more. The lowest form of that sort was taken, which needn't be the lowest in the cell. Where hops were searched, it then settled, step by step, into any lower minimum that it reaches with its charge kept, either over less than 0.2 eV or, if that minimum is no hop away, by a way no higher than its lowest hop. The film wasn't annealed about it. Only the ion F⁻ was searched, between the film's atoms or in the place of an O that it pushes out. The first starts lay within about 3.5 Å of the chosen O, and were followed wherever they relaxed to. A hop moves the defect by over 1.5 Å, or changes which anions are bonded to each other. It keeps its charge all the way, and in r²SCAN has a barrier back of at least 0.15 eV. Ways on which the charge leaves for a band weren't aimed at, and don't count. A move of under 2.5 Å counts only if the ion both loses a metal and gains one. Changing places with an O was hardly searched. A hop may only cross the void that it's in, and leaving that can take several times as much, so the lowest doesn't show how mobile it is. A hop's barrier is r²SCAN's highest saddle over the start, with no zero-point energy or correction for images. Where it has several, those within 0.1 eV of that one were tested too, and some lower ones, as where its prefactor is large. Its rate adds the waiting time over any of them that lengthens the wait by a quarter or more in some method. An untested one may still be the slowest. A rate is along that one way, and counts no time in any minimum but the start. A hop's end may fall further. A single hop may be undone, so these aren't the activation energies of diffusion. Climbing-image nudged elastic bands (NEBs) ran towards the likeliest neighbouring minima. A saddle was sought at each hump, and any that converged was relaxed down both sides, until saddles, or NEBs with no hump, joined the two ends, or a few rounds had run. The lowest hops found are given, with each sort of end in turn. Rates are from harmonic transition-state theory with quantum modes and no thermal expansion, times Skodje and Truhlar's tunnelling factor for a parabolic barrier. A prefactor is one saddle's rate divided by exp(−barrier/kT), so it includes the zero-point energy, which the barrier leaves out. Every method's rate has r²SCAN's prefactor, in which any other mode within 15 cm⁻¹ of zero counts as 15. The modes are the whole cell's, at the lower cutoff. Structures and charges are r²SCAN's. A way that was still unjoined after a few rounds of NEBs was dropped, unless those put it under every joined hop, in which case more were run. In, Ga and Zn count as bonded to O, F or N within 2.65, 2.35 and 2.5 Å, and to Cl within 0.35 more. Two anions are bonded within 2.1 Å, or 2.3 with Cl. A metal's count of O leaves out an added O₂. Its bond to O is broken or made if it passes that length by 0.15 Å on both sides.", "film's_making": "The film is modelled by 8 cubic, periodic and stoichiometric cells of 168 atoms, with no surface and no hydrogen of their own. A learned potential cooled each from a melt, at 10 K/ps from 1,900 to 700 K, at no pressure. r²SCAN relaxed the cells to zero pressure, though a cube keeps a shear stress of about 1 GPa, and aged them: it put a vacancy (neutral, and +2) or a proton at each O, or a hydride beside each metal atom, relaxed, undid that and relaxed again, and kept any form that was over 0.04 eV lower with no O–O or metal–metal bond. A wider search can still find lower ones. A sputtered or ALD film isn't made so, and its structure may differ.", "known_errors": "At 14 sites of seven such defects in two compositions, r²SCAN's search was repeated with about twice the starts and paths. Two, of F and Cl in an O's place, found lower starts and hadn't ended. Of the others' 14 lowest barriers, eight stayed within 0.05 eV, and six fell, by 3 to 23%, so a lower hop is often missed. Converged again in cells four times as large, in r²SCAN at the lower cutoff, 13 barriers moved by 0.06 eV (root mean square; 4% of their mean), and one of them by about 20%. Another, which moves 26 atoms, didn't converge there. At the same structures, 94 r²SCAN barriers, none of them O₂'s, differed in VASP by 0.05 eV (root mean square; 4% of their mean), and the oxide ion's by 9%. Against the RPA at the same structures, 131 barriers of F, Cl, N₂ and the oxide ion differed by 8% in r²SCAN, 4% in HSE06, 5% in DD-PBE0 and 14% in HISS (root mean squares, over their mean of 1.3 eV). These defects' prefactors weren't tested, and nor was the harmonic approximation.", "lab_check": "We know of no measured barrier or rate that is surely this defect's, so these values are unchecked.", "cell": {"atoms": "In24 Ga24 Zn24 O96", "side_Å": 12.93, "film's_density_g/cm³": 5.84}, "site": "cell 1, site 98, an O that was chosen at random, apart from its cell's others", "charges": [{"charge": "−1", "start": {"it_is": "a fluoride ion", "its_anions": [{"atom": "F", "its_metals_(and_how_many_O_each_has)": "Zn at 1.98 Å (4 O), In at 2.23 Å (4 O), Zn at 2.36 Å (4 O), Zn at 2.39 Å (4 O)", "Bader_charge_e": -0.8}]}, "search": "42 relaxations at neighbouring places, 32 NEBs and 38 saddles, some of which may be the same", "hops": [{"hop": "F moves to another place", "its_move_Å": 3.05, "its_metals": {"kept": "none", "lost": "InZn3", "gained": "Ga2"}, "saddles_on_the_way": 4, "film's_change": {"furthest_move": "F by 3.05 Å", "move_over_0.5_Å": "1 F, 6 O, 2 Ga, 1 Zn and 1 In", "bonds_broken": "1 In–O, 3 Ga–O and 2 Zn–O", "bonds_made": "3 In–O, 2 Ga–O and 2 Zn–O"}, "saddle": {"its_unstable_mode_moves_most": "F", "its_anions": [{"atom": "F", "its_metals_(and_how_many_O_each_has)": "Ga at 2.01 Å (4 O), Zn at 2.10 Å (3 O)", "Bader_charge_e": -0.81}], "atoms_within_3.5_Å_of_the_moving_F_xyz": "F 0.00 0.00 0.00; Ga -1.69 0.42 0.99; Zn 1.80 0.62 0.87; O -2.03 0.97 -0.81; O 1.49 -1.18 1.61; Ga -1.42 -0.25 -2.16; O 2.41 1.03 -0.91; O -2.13 -1.30 1.32; Ga 1.47 -2.43 0.30; O -0.94 1.17 2.53; Zn -1.76 -2.62 0.03; O 0.05 -0.99 -3.06; O 0.05 -3.37 -0.45; O -2.01 -2.09 -1.85; O -0.06 1.78 -2.95; Zn -1.39 2.81 -1.44; O 2.67 -1.98 -0.99", "imaginary_wavenumber_cm⁻¹": 61}, "end": {"it_is": "a fluoride ion", "its_anions": [{"atom": "F", "its_metals_(and_how_many_O_each_has)": "Ga at 1.99 Å (4 O), Ga at 2.04 Å (4 O)", "Bader_charge_e": -0.81}]}, "end_over_the_start_eV": {"r²SCAN": 0.83, "HSE06": 1.04, "DD-PBE0": 1.08, "HISS": 1.31, "HSE06, relaxed": 1.03}, "barrier_eV": {"r²SCAN": 1.3, "HSE06": 1.56, "DD-PBE0": 1.62, "HISS": 1.91, "HSE06, relaxed": 1.56}, "barrier's_range_across_methods": {"eV": 0.61, "percent_of_their_mean": 39}, "zero-point_change_eV": -0.09, "rates": {"100 °C": {"prefactor_THz": 81.0, "log10_of_the_rate_per_second": {"r²SCAN": -3.6, "HSE06": -7.2, "DD-PBE0": -8.0, "HISS": -11.9, "HSE06, relaxed": -7.2}, "range_in_decades": 8.3}, "250 °C": {"prefactor_THz": 53.0, "log10_of_the_rate_per_second": {"r²SCAN": 1.2, "HSE06": -1.3, "DD-PBE0": -1.9, "HISS": -4.7, "HSE06, relaxed": -1.3}, "range_in_decades": 5.9}, "400 °C": {"prefactor_THz": 44.0, "log10_of_the_rate_per_second": {"r²SCAN": 3.9, "HSE06": 2.0, "DD-PBE0": 1.5, "HISS": -0.7, "HSE06, relaxed": 1.9}, "range_in_decades": 4.6}}}, {"hop": "F moves to another place", "its_move_Å": 3.39, "its_metals": {"kept": "Zn", "lost": "InZn2", "gained": "InZn2"}, "saddles_on_the_way": 1, "film's_change": {"furthest_move": "F by 3.39 Å", "move_over_0.5_Å": "1 F, 1 Ga and 7 O", "bonds_broken": "1 Ga–O and 3 Zn–O", "bonds_made": "1 In–O, 2 Ga–O and 2 Zn–O"}, "saddle": {"its_unstable_mode_moves_most": "F", "its_anions": [{"atom": "F", "its_metals_(and_how_many_O_each_has)": "Zn at 1.98 Å (3 O), In at 2.21 Å (5 O), Ga at 2.22 Å (4 O)", "Bader_charge_e": -0.8}], "atoms_within_3.5_Å_of_the_moving_F_xyz": "F 0.00 0.00 0.00; Zn -0.66 0.80 1.69; In 1.95 1.04 -0.07; Ga -1.14 -1.90 -0.09; O -1.49 -1.03 1.57; O 1.47 0.51 -2.01; O -0.02 2.61 -0.16; O 0.27 -2.55 -1.13; O 2.78 -0.56 0.96; In 0.03 2.06 -2.32; In 0.73 -1.29 -2.79; O -2.70 -1.48 -1.01; O -1.02 0.27 -3.19; O -2.17 2.00 1.75", "imaginary_wavenumber_cm⁻¹": 42}, "end": {"it_is": "a fluoride ion", "its_anions": [{"atom": "F", "its_metals_(and_how_many_O_each_has)": "Zn at 2.07 Å (4 O), Zn at 2.10 Å (4 O), In at 2.21 Å (6 O), Zn at 2.46 Å (4 O)", "Bader_charge_e": -0.81}]}, "end_over_the_start_eV": {"r²SCAN": 0.54, "HSE06": 0.64, "DD-PBE0": 0.67, "HISS": 0.83, "HSE06, relaxed": 0.64}, "barrier_eV": {"r²SCAN": 1.4, "HSE06": 1.55, "DD-PBE0": 1.61, "HISS": 1.83, "HSE06, relaxed": 1.54}, "barrier's_range_across_methods": {"eV": 0.43, "percent_of_their_mean": 27}, "zero-point_change_eV": -0.04, "rates": {"100 °C": {"prefactor_THz": 5.8, "log10_of_the_rate_per_second": {"r²SCAN": -6.2, "HSE06": -8.2, "DD-PBE0": -8.9, "HISS": -12.0, "HSE06, relaxed": -8.0}, "range_in_decades": 5.8}, "250 °C": {"prefactor_THz": 4.6, "log10_of_the_rate_per_second": {"r²SCAN": -0.9, "HSE06": -2.3, "DD-PBE0": -2.8, "HISS": -5.0, "HSE06, relaxed": -2.1}, "range_in_decades": 4.1}, "400 °C": {"prefactor_THz": 4.2, "log10_of_the_rate_per_second": {"r²SCAN": 2.1, "HSE06": 1.0, "DD-PBE0": 0.6, "HISS": -1.1, "HSE06, relaxed": 1.1}, "range_in_decades": 3.2}}}], "barriers_of_the_other_hops_that_were_found,_in_r²SCAN_at_the_lower_cutoff_eV": [1.44, 1.56, 1.79, 1.85, 1.91, 1.95, 2.14, 2.22], "notes": ["While its hops were searched, it settled 0.13 eV under the first search's lowest form, in r²SCAN, and they start from there."]}], "note_on_the_runs": "A run of rough relaxations has up to four, with the time of all and the steps of the longest.", "run_times": ["rough r²SCAN relaxations of a search, in our DFT code, 12 runs (169 atoms): 156 to 1,962 s each on 4 vCPUs (AMD EPYC, Intel Xeon).", "rough r²SCAN bands, with their saddles and descents, in our DFT code, 32 runs (169 atoms): 210 to 13,123 s each on 4 vCPUs (AMD EPYC, Intel Xeon).", "r²SCAN saddle search and single point, in our DFT code, 2 runs (169 atoms): 327 to 492 s each on 8 vCPUs (Intel Xeon).", "single points in HSE06, DD-PBE0, HISS, with the search for lower states, in our DFT code, 4 runs (169 atoms): 39 to 55 s each on one H100.", "HSE06 saddle search and single point, in our DFT code, 2 runs (169 atoms): 35 to 41 s each on one H100.", "r²SCAN relaxation and single point, in our DFT code, 2 runs (169 atoms): 371 to 412 s each on 8 vCPUs (Intel Xeon).", "HSE06 relaxation and single point, in our DFT code, 2 runs (169 atoms): 22 to 27 s each on one H100.", "the whole cell's rough r²SCAN force constants, by finite differences, in our DFT code, 3 runs (169 atoms): 205 to 223 s each on one H100."]}